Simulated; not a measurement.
{"material": "amorphous Si₇₀Ta₂₄Sc₆ oxide", "family": "silicate, aluminate and oxynitride glasses", "design": {"Al": 0, "Mg": 0, "Sr": 0, "La": 0, "Y": 0, "Sc": 6, "Ta": 24, "Ti": 0, "nitrogen": 0}, "nominal_atomic_percent": {"Si": 22.65, "Ta": 7.77, "Sc": 1.94, "O": 67.64}, "method": "One small cell of this glass, which a learned potential quenched from the melt. r²SCAN in the DFT code relaxed the atoms without spin, in a cell whose volume the potential had set, and HSE06 was run on the result. A gap lies between a cell's highest filled and lowest empty levels at Γ, so tail and defect states count. The formation energy is from the elements' crystals and O₂ and N₂ molecules, with no correction. The quench is many orders of magnitude faster than any real melt's, and the glass has no hydrogen or pores, so a deposited film may be denser or lighter. This composition may crystallise or unmix when it is really melted.", "check_against_measurements": "None of these values has been checked against measurements.", "atoms_in_the_cell": {"O": 55, "Sc": 1, "Si": 18, "Ta": 7}, "shows_crystalline_order": false, "formation_energy_ev_per_atom": -2.935, "r2scan_gap_ev": 3.942, "hse06_gap_ev": 5.088, "relaxation": {"converged": true, "steps": 7, "energy_change_ev": -0.164, "largest_force_left_ev_per_angstrom": 0.061}, "structure_from_the_learned_potential": {"cubic_cell_side_angstrom": 10.82, "positions_angstrom": {"O": [[5.613, 6.514, 4.268], [5.214, 0.296, 7.493], [3.997, 2.655, 2.404], [5.472, 3.711, 4.528], [9.136, 5.693, 4.433], [6.786, 1.834, 6.101], [6.4, 8.166, 0.626], [9.484, 1.948, 6.819], [4.058, 2.552, 7.027], [0.699, 8.232, 8.964], [5.414, 9.773, 3.092], [9.593, 8.361, 4.819], [2.134, 10.379, 9.509], [8.706, 1.739, 1.102], [6.595, 2.471, 2.554], [3.305, 3.953, 0.112], [8.33, 9.644, 2.655], [0.359, 4.011, 4.65], [6.657, 2.908, 0.012], [0.147, 9.015, 2.676], [4.854, 9.233, 5.593], [3.153, 6.277, 1.45], [3.27, 1.192, 0.394], [3.573, 8.018, 3.509], [0.617, 10.397, 5.141], [6.554, 0.393, 0.883], [9.847, 6.265, 9.455], [6.943, 7.616, 8.911], [1.334, 2.459, 7.955], [2.232, 9.579, 1.176], [9.402, 6.807, 6.895], [3.09, 10.546, 4.161], [8.749, 2.62, 9.141], [4.412, 9.593, 10.606], [8.533, 3.265, 4.783], [0.063, 1.975, 10.436], [0.687, 6.453, 5.364], [6.187, 2.721, 8.384], [7.522, 4.868, 9.395], [0.478, 7.453, 0.641], [2.77, 10.261, 6.752], [2.713, 5.333, 4.096], [4.319, 6.405, 10.01], [9.825, 3.753, 2.483], [10.742, 9.868, 0.07], [4.531, 8.674, 8.144], [5.262, 4.884, 2.244], [7.165, 5.512, 6.895], [10.603, 0.8, 2.749], [2.076, 1.733, 5.567], [2.202, 4.326, 6.408], [8.701, 0.522, 4.761], [10.561, 10.784, 8.463], [1.732, 5.87, 9.945], [1.529, 2.794, 1.669]], "Sc": [[6.793, 5.103, 5.045]], "Si": [[4.205, 9.371, 4.109], [4.332, 9.83, 7.02], [9.699, 4.16, 4.035], [1.504, 5.057, 5.152], [9.923, 6.899, 5.374], [8.362, 1.831, 5.65], [5.545, 1.868, 7.193], [3.042, 10.441, 0.042], [7.293, 3.28, 9.4], [0.446, 6.897, 9.917], [7.128, 1.906, 1.156], [3.101, 5.578, 10.808], [0.71, 8.963, 1.2], [5.322, 3.405, 2.965], [0.62, 9.799, 9.402], [2.458, 2.756, 6.773], [3.03, 2.656, 1.102], [2.103, 0.12, 5.404]], "Ta": [[9.97, 10.081, 3.935], [10.422, 1.852, 8.544], [4.092, 6.197, 3.171], [10.518, 2.179, 1.529], [5.247, 8.017, 9.791], [8.163, 6.294, 8.309], [6.734, 9.599, 1.798]]}}, "structure_relaxed_by_dft": {"cubic_cell_side_angstrom": 10.82, "positions_angstrom": {"O": [[5.558, 6.482, 4.334], [5.226, 0.271, 7.49], [4.023, 2.637, 2.393], [5.454, 3.702, 4.547], [9.119, 5.688, 4.465], [6.793, 1.797, 6.101], [6.436, 8.232, 0.585], [9.497, 1.952, 6.817], [4.05, 2.501, 6.981], [0.745, 8.237, 8.979], [5.419, 9.756, 3.095], [9.618, 8.347, 4.787], [2.14, 10.423, 9.491], [8.709, 1.805, 1.094], [6.629, 2.554, 2.556], [3.338, 3.968, 0.105], [8.332, 9.637, 2.622], [0.334, 3.995, 4.708], [6.608, 2.923, 10.819], [0.196, 9.073, 2.673], [4.835, 9.231, 5.587], [3.115, 6.248, 1.486], [3.338, 1.211, 0.35], [3.559, 8.016, 3.501], [0.6, 10.421, 5.107], [6.551, 0.447, 0.912], [9.859, 6.306, 9.452], [6.94, 7.591, 8.893], [1.344, 2.392, 7.947], [2.262, 9.604, 1.145], [9.347, 6.878, 6.899], [3.081, 10.538, 4.136], [8.683, 2.45, 9.151], [4.434, 9.611, 10.594], [8.513, 3.262, 4.787], [0.051, 1.959, 10.411], [0.668, 6.431, 5.44], [6.148, 2.716, 8.37], [7.605, 4.796, 9.365], [0.506, 7.468, 0.654], [2.773, 10.296, 6.718], [2.677, 5.304, 4.149], [4.312, 6.471, 10.06], [9.849, 3.769, 2.512], [10.77, 9.883, 0.063], [4.504, 8.678, 8.139], [5.231, 4.911, 2.289], [7.194, 5.478, 6.907], [10.577, 0.813, 2.723], [2.064, 1.745, 5.523], [2.193, 4.303, 6.452], [8.735, 0.525, 4.765], [10.558, 10.752, 8.437], [1.737, 5.871, 9.947], [1.552, 2.748, 1.618]], "Sc": [[6.753, 5.11, 5.049]], "Si": [[4.197, 9.365, 4.099], [4.319, 9.834, 7.006], [9.687, 4.155, 4.068], [1.476, 5.034, 5.208], [9.912, 6.888, 5.399], [8.37, 1.83, 5.657], [5.542, 1.843, 7.174], [3.063, 10.469, 0.01], [7.29, 3.213, 9.383], [0.459, 6.913, 9.933], [7.138, 1.963, 1.155], [3.087, 5.587, 0.015], [0.742, 8.986, 1.191], [5.315, 3.427, 2.97], [0.64, 9.801, 9.399], [2.448, 2.721, 6.767], [3.069, 2.657, 1.081], [2.098, 0.135, 5.368]], "Ta": [[9.955, 10.06, 3.927], [10.425, 1.809, 8.561], [4.044, 6.181, 3.224], [10.524, 2.202, 1.539], [5.265, 8.044, 9.776], [8.164, 6.266, 8.316], [6.723, 9.645, 1.787]]}}, "run_times": ["a learned potential's quench at 7 K/ps in LAMMPS, 4 melts to a run, 4 runs (399 to 402 atoms): 4,258 to 4,315 s each on 4 vCPUs (AMD EPYC).", "a learned potential's quench of 6 small cells in LAMMPS (80 atoms): 167 s on 4 vCPUs (AMD EPYC).", "r²SCAN relaxation, 6 runs (80 to 81 atoms): 61 to 147 s each on 16 vCPUs (AMD EPYC, Intel Xeon).", "r²SCAN single point, 6 runs (80 to 81 atoms): 7 to 14 s each on 16 vCPUs (AMD EPYC, Intel Xeon).", "HSE06 single point, 6 runs (80 to 81 atoms): 20 to 25 s each on 16 vCPUs (AMD EPYC, Intel Xeon)."]}